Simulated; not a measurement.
{"material": "Pmc2₁ ScAlN₂(010) [wurtzite (10-10)] on Fm-3m NaH(100)", "family": "junctions of semiconductors and insulators", "design": {"substrate": "NaH", "film": "ScAlN2", "fit": 1}, "method": "One abrupt interface between two stoichiometric slabs in vacuum, at 0 K, with the film strained to the substrate. Indices are on the axes of each space group's standard setting. Each crystal was relaxed beforehand in r²SCAN+rVV10 in VASP. The learned potential PET-MAD ranked its faces and endings, and with D3 chose the arrangement, and but for magnetic metals and some other magnets set the film's thinning and inner displacements and each slab's far face, which DFT holds as they are. r²SCAN+rVV10 in our DFT code (PAW, 480 eV, dipole correction) relaxed up to 6 Å on each side of the interface, and the same atoms of each slab alone, for up to three pairs of endings. The values are those of the pair with the highest work of separation less the cost of its two cuts, which is the potential's less what the bare slabs gain in DFT. Band edges are those of the unstrained bulk crystals in HSE06, plus any spin–orbit shift from r²SCAN in VASP, lined up by the atoms' potentials in each slab's middle, and followed to the interface along any field there.", "check_against_measurements": {"summary": "The valence offsets were compared with published measurements on 103 pairs, whatever face was measured, and the conduction offsets on 40, many of them derived from measured gaps. They were 0.91 and 0.93 eV off (root mean square). Half of the valence offsets were within 0.38 eV, but 19 missed by over 1 eV, and the worst by 3.9 eV. Sorted afterwards, those with a face that is said to be made neutral by a partly filled plane, or with a warning of a field, did no better than predicting no change, and those with a gap of over 6 eV were about 1.2 eV off. The work and the dipole are unchecked. About a fifth of the library was added after this comparison: most of its magnets, ordered alloys and semimetals, every crystal of over 24 atoms, and those with Pr, Nd or a noble gas.", "properties": {"valence offset": {"bar": "missed, with a mean error in a change of 0.92 eV, against a bar of 0.35 and 1.76 for predicting no change", "least_change_taken_as_resolved": "0.95 eV"}, "conduction offset": {"bar": "missed, with a mean error in a change of 0.70 eV, against a bar of 0.35 and 1.42 for predicting no change", "least_change_taken_as_resolved": "0.95 eV"}}}, "known_limit": "Our DFT code often warns that a k-mesh, which is shifted off Γ, lacks the crystal's symmetry. For 107 bulk crystals with that warning, the HSE06 gaps were within 0.1 eV of VASP's. Its effect on the slabs is untested.", "warnings": ["Under this face, ScAlN₂'s ordered cell has planes with unlike shares of Sc and Al, where a random alloy's are alike. So its bare levels and the values belong to this ordering and ending, and needn't be the alloy's.", "ScAlN₂ is a small ordered cell, which stands for a crystal whose mixed atoms are usually disordered. Its gap and band edges may differ from a random one's by a few tenths of an eV.", "Nothing tests how far the two crystals would react in time, or whether this interface could be grown. Other faces, endings or oxygen contents can give very different values."], "substrate": {"formula": "NaH", "space_group": "Fm-3m", "lattice_lengths_A": [4.759, 4.759, 4.759], "face": "(100)", "cells_in_the_ending": 1, "outer_planes_before_relaxing": "NaH, NaH at 2.4 Å", "on_the_relaxed_bare_face": "each element's outermost atom lies at a depth of 0.0 Å for H and 0.0 Å for Na", "hse06_gap_eV": 4.9, "r2scan_rvv10_gap_without_spin_orbit_coupling_eV": 4.4, "spin_orbit_coupling_included": false, "bare_ionisation_energy_eV": 5.02, "bare_electron_affinity_eV": 0.12}, "film": {"formula": "ScAlN2", "space_group": "Pmc2_1", "lattice_lengths_A": [3.322, 5.916, 4.934], "face": "(010)", "cells_in_the_ending": 1, "outer_planes_before_relaxing": "ScN, AlN at 1.0 Å, AlN at 2.8 Å", "on_the_relaxed_bare_face": "each element's outermost atom lies at a depth of 0.0 Å for Sc, 0.0 Å for N and 0.8 Å for Al", "note": "The lattice lengths are the unstrained crystal's, and the bare levels the strained film's.", "hse06_gap_eV": 4.21, "r2scan_rvv10_gap_without_spin_orbit_coupling_eV": 3.37, "spin_orbit_coupling_included": false, "bare_ionisation_energy_eV": 4.55, "bare_electron_affinity_eV": 0.34}, "fit": "2 cells of ScAlN₂(010) on 3 of NaH(100), with [100] along [011], in 34.0 Å² and 112 atoms; the film is strained by +2.3% and +1.3% in the plane and −1.7% along its normal", "values": {"valence_offset_eV": 0.91, "conduction_offset_eV": 0.22, "work_of_separation_J_per_m2": 1.01, "shortest_distance_across_A": 2.11, "interface_dipole_eV": 0.44, "alignment": "staggered (type II), with the lower conduction edge in NaH and the higher valence edge in ScAlN₂"}, "standard_errors": {}, "definitions": {"valence_offset_eV": "The film's valence edge less the substrate's.", "conduction_offset_eV": "The film's conduction edge less the substrate's.", "work_of_separation_J_per_m2": "The energy to part the interface into two relaxed slabs, with the film still strained.", "shortest_distance_across_A": "The shortest distance between an atom of the substrate and one of the film.", "interface_dipole_eV": "How far joining raises the film's levels against the substrate's, from where a common vacuum level puts them."}, "search": ["the learned potential PET-MAD, with D3's dispersion, relaxed 32 placings, and has a work of separation of 1.23 J/m² for this one", "NaH ends, before relaxing and in one cell of its face, in NaH, NaH at 2.4 Å", "ScAlN₂ ends, before relaxing and in one cell of its face, in ScN, AlN at 1.0 Å, AlN at 2.8 Å", "ScAlN₂'s indices are on its ordered cell's axes, and its (010) is the (10-10) face of its parent wurtzite"], "other_endings": [], "bonding": "shortest distance across 2.11 Å (Sc–H, the film's atom first); contacts within 1.17 times their covalent radii and 0.7 Å of both atoms' shortest: Sc–H 5.9 per nm² at 2.11–2.13 Å, N–Na 5.9 per nm² at 2.65–2.68 Å, Al–Na 5.9 per nm² at 2.93–3.22 Å", "structure": {"cell_A": [[3.365, 0.0, 0.0], [0.0, 10.095, 0.0], [0.0, 0.0, 53.76]], "symbols": "Na H Na H Na H Na H Na H Na H Na H Na H Na H Na H Na H Na H Na H Na H Na H Na H Na H Na H Na H Na H Na H Na H Na H Na H Sc N Al N N Al N Sc Sc N Al N N Al N Sc Sc N Al N N Al N Sc Sc N Al N N Al N Sc Sc N Al N N Al N Sc Sc N Al N N Al N Sc Sc N Al N N Al N Sc Sc N Al N N Al N Sc", "substrate_atoms": 48, "positions_from_the_learned_potential_A": [[1.68, 1.68, 6.83], [3.36, 0.0, 6.8], [0.01, 3.37, 9.19], [1.69, 1.69, 9.2], [1.68, 1.68, 11.57], [-0.0, 3.37, 11.57], [0.0, 0.0, 13.95], [1.68, 1.68, 13.95], [1.68, 1.68, 16.33], [3.37, -0.0, 16.33], [0.0, 0.0, 18.71], [1.68, 1.68, 18.71], [1.68, 1.6, 20.91], [0.0, 10.04, 21.02], [3.36, 0.51, 23.78], [1.68, 1.77, 22.98], [1.68, 5.05, 6.83], [3.36, 3.37, 6.8], [0.01, 6.74, 9.19], [1.69, 5.05, 9.2], [1.68, 5.05, 11.57], [-0.0, 6.73, 11.57], [-0.0, 3.37, 13.95], [1.68, 5.05, 13.95], [1.68, 5.05, 16.33], [3.37, 3.37, 16.33], [-0.0, 3.37, 18.71], [1.68, 5.05, 18.71], [1.68, 5.05, 21.09], [3.36, 3.48, 20.95], [3.36, 3.17, 23.15], [1.68, 4.48, 23.84], [1.68, 8.41, 6.83], [3.36, 6.73, 6.8], [0.01, 0.01, 9.19], [1.69, 8.42, 9.2], [1.68, 8.41, 11.57], [-0.0, 10.1, 11.57], [-0.0, 6.73, 13.95], [1.68, 8.41, 13.95], [1.68, 8.41, 16.33], [3.37, 6.73, 16.33], [-0.0, 6.73, 18.71], [1.68, 8.41, 18.71], [1.68, 8.5, 21.32], [3.36, 6.7, 21.51], [3.34, 6.67, 24.0], [1.7, 8.72, 23.91], [1.68, 6.71, 46.96], [1.68, 3.69, 46.94], [0.0, 4.16, 46.15], [0.0, 6.09, 46.01], [0.0, 3.57, 44.35], [0.0, 1.69, 44.23], [1.69, 6.3, 43.37], [1.69, 4.14, 43.33], [1.69, 6.66, 41.27], [1.69, 3.79, 41.23], [0.01, 4.21, 40.33], [0.0, 6.1, 40.21], [0.0, 3.57, 38.57], [0.0, 1.69, 38.46], [1.69, 6.31, 37.56], [1.69, 4.14, 37.52], [1.69, 6.66, 35.45], [1.69, 3.79, 35.42], [0.01, 4.21, 34.52], [0.0, 6.1, 34.4], [0.0, 3.57, 32.76], [0.0, 1.69, 32.64], [1.69, 6.31, 31.74], [1.69, 4.14, 31.71], [1.69, 6.66, 29.66], [1.69, 3.77, 29.59], [0.0, 4.18, 28.7], [0.0, 6.06, 28.65], [0.0, 3.57, 26.88], [0.0, 1.63, 26.78], [1.68, 6.33, 26.01], [1.68, 4.26, 25.93], [1.68, 1.67, 46.96], [1.68, 8.74, 46.94], [0.0, 9.21, 46.15], [0.0, 1.04, 46.01], [0.0, 8.62, 44.35], [0.0, 6.74, 44.23], [1.69, 1.26, 43.37], [1.69, 9.18, 43.33], [1.69, 1.61, 41.27], [1.69, 8.84, 41.23], [0.01, 9.26, 40.33], [0.0, 1.05, 40.21], [0.0, 8.62, 38.57], [0.0, 6.74, 38.46], [1.69, 1.26, 37.56], [1.69, 9.18, 37.52], [1.69, 1.61, 35.45], [1.69, 8.84, 35.42], [0.01, 9.26, 34.52], [0.0, 1.05, 34.4], [0.0, 8.62, 32.76], [0.0, 6.74, 32.64], [1.69, 1.26, 31.74], [1.69, 9.18, 31.71], [1.69, 1.62, 29.64], [1.69, 8.84, 29.62], [0.0, 9.3, 28.75], [0.0, 1.07, 28.6], [0.0, 8.6, 27.01], [0.0, 6.72, 26.91], [1.68, 1.1, 25.95], [1.68, 9.12, 26.01]], "relaxed_positions_A": [[1.68, 1.68, 6.83], [3.36, 0.0, 6.8], [0.01, 3.37, 9.19], [1.69, 1.69, 9.2], [1.68, 1.68, 11.57], [0.0, 3.37, 11.57], [0.0, 0.0, 13.95], [1.68, 1.68, 13.95], [1.68, 1.68, 16.33], [3.37, 0.0, 16.33], [0.0, 0.0, 18.71], [1.68, 1.68, 18.71], [1.68, 1.61, 20.92], [-0.0, 10.04, 21.02], [3.36, 0.51, 23.79], [1.68, 1.77, 22.97], [1.68, 5.05, 6.83], [3.36, 3.37, 6.8], [0.01, 6.74, 9.19], [1.69, 5.05, 9.2], [1.68, 5.05, 11.57], [0.0, 6.73, 11.57], [0.0, 3.37, 13.95], [1.68, 5.05, 13.95], [1.68, 5.05, 16.33], [3.37, 3.37, 16.33], [0.0, 3.37, 18.71], [1.68, 5.05, 18.71], [1.68, 5.07, 21.11], [3.36, 3.48, 20.95], [3.37, 3.18, 23.16], [1.68, 4.49, 23.86], [1.68, 8.41, 6.83], [3.36, 6.73, 6.8], [0.01, 0.01, 9.19], [1.69, 8.42, 9.2], [1.68, 8.41, 11.57], [0.0, 10.1, 11.57], [0.0, 6.73, 13.95], [1.68, 8.41, 13.95], [1.68, 8.41, 16.33], [3.37, 6.73, 16.33], [0.0, 6.73, 18.71], [1.68, 8.41, 18.71], [1.68, 8.5, 21.34], [3.36, 6.71, 21.49], [3.34, 6.68, 24.02], [1.69, 8.72, 23.93], [1.68, 6.7, 46.99], [1.68, 3.68, 46.98], [0.0, 4.15, 46.19], [0.0, 6.07, 46.05], [0.0, 3.56, 44.38], [0.0, 1.68, 44.27], [1.68, 6.29, 43.4], [1.69, 4.12, 43.36], [1.69, 6.65, 41.3], [1.69, 3.78, 41.27], [0.0, 4.2, 40.37], [0.0, 6.08, 40.25], [0.0, 3.56, 38.61], [0.0, 1.68, 38.49], [1.69, 6.3, 37.59], [1.69, 4.12, 37.56], [1.69, 6.65, 35.49], [1.69, 3.78, 35.45], [0.0, 4.2, 34.55], [0.0, 6.08, 34.43], [0.0, 3.56, 32.79], [0.0, 1.68, 32.68], [1.69, 6.3, 31.78], [1.69, 4.12, 31.74], [1.68, 6.65, 29.69], [1.68, 3.75, 29.63], [0.0, 4.18, 28.73], [0.0, 6.06, 28.69], [0.0, 3.58, 26.91], [0.0, 1.63, 26.81], [1.68, 6.32, 26.06], [1.68, 4.27, 25.96], [1.68, 1.65, 46.99], [1.68, 8.72, 46.98], [0.0, 9.2, 46.19], [0.0, 1.03, 46.05], [0.0, 8.6, 44.38], [0.0, 6.73, 44.27], [1.68, 1.24, 43.4], [1.69, 9.17, 43.36], [1.69, 1.6, 41.3], [1.69, 8.82, 41.27], [0.0, 9.25, 40.37], [0.0, 1.04, 40.25], [0.0, 8.61, 38.61], [0.0, 6.72, 38.49], [1.69, 1.25, 37.59], [1.69, 9.17, 37.56], [1.69, 1.6, 35.49], [1.69, 8.82, 35.45], [0.0, 9.25, 34.55], [0.0, 1.04, 34.43], [0.0, 8.61, 32.79], [0.0, 6.72, 32.68], [1.69, 1.25, 31.78], [1.69, 9.17, 31.74], [1.69, 1.61, 29.67], [1.68, 8.83, 29.65], [0.0, 9.29, 28.78], [0.0, 1.07, 28.63], [0.0, 8.6, 27.04], [0.0, 6.73, 26.95], [1.68, 1.09, 25.99], [1.68, 9.11, 26.02]], "largest_force_eV_per_A": 0.032}, "run_times": ["structure search with the learned potential PET-MAD and D3 (112 atoms): 205 s on 16 vCPUs (AMD EPYC).", "r²SCAN+rVV10 potentials and edges of a bulk crystal in our DFT code, 2 runs (2 to 8 atoms): 4 to 5 s each on 16 vCPUs (AMD EPYC).", "HSE06 band edges of a bulk crystal in our DFT code, 2 runs (2 to 8 atoms): 4 to 5 s each on 16 vCPUs (AMD EPYC).", "r²SCAN+rVV10 relaxation of a slab in our DFT code, 3 runs (48 to 112 atoms): 17 to 79 s each on 16 vCPUs (AMD EPYC).", "r²SCAN+rVV10 single point of a slab in our DFT code, 3 runs (48 to 112 atoms): 9 to 41 s each on 16 vCPUs (AMD EPYC)."]}